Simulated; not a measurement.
{"formula": "In2Ta3Te6", "space_group": "R32", "property": "Bader charges", "method": {"name": "r²SCAN+rVV10, with Bader's analysis of the density", "program": "our DFT code", "known_error": "In our tests on over 100 crystals, our DFT code's and VASP's mean charges of an element differed by 0.01 e in the median, and by about 0.3 e at most, in perchlorates, where our DFT code's match a calculation with all the electrons."}, "notes": ["A Bader charge is not an oxidation state: in a salt it's usually smaller, and in an alloy it also counts how the atoms share the space.", "Our own script averages the atoms' charges, and gives any maximum of the density on a bond between two like atoms of a non-metal or metalloid to those atoms.", "Electrons between the atoms, as in an electride, count as an atom's unless the density has a maximum there.", "The values leave out spin–orbit coupling."], "values": {"mean_charges_e": {"In": 0.51, "Ta": 1.21, "Te": -0.77}, "mean_basin_volumes_Å3": {"In": 29.7, "Ta": 16.5, "Te": 33.1}}, "structure": {"cell": {"a": 6.435, "c": 25.932}, "sites": [["In", "6c", 0, 0, 0.1665], ["Ta", "3a", 0, 0, 0], ["Ta", "6c", 0, 0, 0.3331], ["Te", "18f", -0.0002, 0.3312, 0.4022]], "relaxed_in": "r²SCAN+rVV10", "starting_structure": "a guess, made by putting other elements into another crystal's structure, and relaxing or resizing it with learned potentials"}, "ground_state": {"method": "r²SCAN+rVV10", "program": "our DFT code", "energy_above_hull_meV_per_atom": 94, "magnetic_order": "none"}, "run_times": {"this_property": ["Our DFT code, r²SCAN+rVV10 single point with Bader charges (11 atoms, 320 k-points): 21 s on 16 vCPUs (Intel Xeon)."]}}